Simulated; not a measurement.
{"formula": "Fr3KSe2", "space_group": "P-4m2", "property": "effective masses", "method": {"name": "r²SCAN+rVV10 without spin–orbit coupling or phonons, as the bare bands' conductivity masses, averaged over each edge's carriers at 300 K", "program": "The DFT code and BoltzTraP2 26.3.1", "known_error": "In our tests against HSE06 with spin–orbit coupling, r²SCAN's mean masses were 8% off for the electrons of 12 semiconductors and 13% off for the holes of nine, which were mostly too light."}, "notes": ["A carrier's mass is the harmonic mean over directions.", "The distance to the next band is the least at one k-point, among the states within 0.1 eV of the edge.", "Spin–orbit coupling on its heavy atoms can change the masses markedly.", "The remaining notes are on the crystal's structure and ground state.", "Nearly all the compounds of Fr from which the hull is built are copies of like elements' compounds, so a missing competing phase is likelier than usual.", "The gap in r²SCAN+rVV10 is typically 20 to 30% too narrow, by our tests."], "structure": {"cell": {"a": 5.897, "c": 8.327}, "sites": [["Fr", "1a", 0, 0, 0], ["Fr", "1b", 0.5, 0.5, 0], ["Fr", "1c", 0.5, 0.5, 0.5], ["K", "1d", 0, 0, 0.5], ["Se", "2g", 0, 0.5, 0.2625]], "relaxed_in": "r²SCAN+rVV10", "starting_structure": "a guess, made by putting other elements into another crystal's structure, with its cell estimated from like compounds, by learned potentials and a fit to DFT's volumes"}, "values": {"electron_mass_mₑ": 0.3, "electron_masses_by_direction_mₑ": {"in the ab plane": 0.29, "along c": 0.3}, "electron_density_of_states_mass_mₑ": 0.29, "effective_density_of_conduction_states_at_300_K_per_cm3": 4e+18, "conduction_bottom_at": "Γ", "distance_to_the_next_conduction_band_eV": 1.08, "hole_mass_mₑ": 2.1, "hole_masses_by_direction_mₑ": {"in the ab plane": 2.6, "along c": 1.5}, "hole_density_of_states_mass_mₑ": 2.0, "effective_density_of_valence_states_at_300_K_per_cm3": 6.8e+19, "valence_top_at": "M", "distance_to_the_next_valence_band_eV": 0.07}, "ground_state": {"method": "r²SCAN+rVV10", "program": "dft", "energy_above_hull_meV_per_atom": 69, "magnetic_order": "none"}, "run_times": {"this_property": ["r²SCAN+rVV10 single point with band energies, 3 runs (6 atoms, 36 k-points): from 32 s (bands at 17 k-points) to 67 s (bands at 81 k-points) on 4 vCPUs (Intel Xeon), summing to 2.4 min.", "r²SCAN+rVV10 single point with band energies, 3 runs (6 atoms, 36 k-points): from 24 s (bands at 320 k-points) to 55 s (bands at 174 k-points) on 16 vCPUs, summing to 2.1 min.", "BoltzTraP2, band interpolation and Boltzmann transport (6 atoms, 5 bands, 262 irreducible k-points): 11 s on 4 vCPUs (Intel Xeon).", "Together these used 44 vCPU-minutes."]}}